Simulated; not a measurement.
{"formula": "Ti3NbMn8", "space_group": "P3m1", "property": "magnetic ground state among collinear orders", "method": {"name": "r²SCAN", "program": "dft", "known_error": "On metals of V to Ni other than oxides and halides in our tests, it told rightly whether a magnet has a net moment or is an antiferromagnet in 82 of 96, made strong magnets' net moments 14% too large on average, and gave moments to 13 of 22 that have no magnetic order. Its competing phases and elements may have used any of our builds. Put on one zero, their energies agreed within 0.13 meV per atom in nine of ten, but about one magnetic run in fifty ended in another state."}, "notes": ["The moments are spins alone, and a site's is that within a sphere whose radius is about 0.4 of its atom's shortest bond.", "A label such as Ti1 counts that element's sites, in the structure's order.", "Plain r²SCAN's moments in the antiferromagnetic metals that we tested were about right where the measured ones are large, but 1 to 2 μB too high where those are about 2 μB or less. Plain r²SCAN also gives moments, small or large, to many metals that have no magnetic order."], "caution": "Some of these results are doubtful; see the notes after them.", "values": {"magnetic_order": "antiferromagnetic", "kind_of_order_is_decided_in_this_method": true, "net_moment_μB_per_formula_unit": 0.0, "site_moments_μB": {"Ti1": [0.36, -0.36], "Ti2": [0.55, -0.55], "Ti3": [0.44, -0.44], "Nb": [0.35, -0.35], "Mn1": [2.83, -2.83], "Mn2": [2.83, -2.83], "Mn3": [2.93, -2.93, 2.86, -2.86], "Mn4": [2.92, -2.92, 2.85, -2.85]}, "list_of_orders": [{"order": "the ground state's order (spins opposed in 2/3 of the Mn3–Mn3 pairs at 2.41 Å, all of the Mn1–Mn4 pairs at 2.51 Å, all of the Mn2–Mn3 pairs at 2.51 Å and 1/3 of the Mn1–Ti2 pairs at 2.89 Å)", "energy_meV_per_magnetic_atom": -157}, {"order": "spins opposed in 2/3 of the Mn3–Mn3 pairs at 2.41 Å, 1/3 of the Mn1–Mn4 pairs at 2.51 Å, 1/3 of the Mn2–Mn3 pairs at 2.51 Å and all of the Mn1–Ti2 pairs at 2.89 Å (0.8 μB on Ti and 0.6 μB on Nb)", "energy_meV_per_magnetic_atom": -109}, {"order": "spins opposed in 2/3 of the Mn3–Mn3 pairs at 2.41 Å, 2/3 of the Mn1–Mn4 pairs at 2.51 Å and 1/3 of the Mn2–Mn3 pairs at 2.51 Å (0.7 μB on only 1/3 of the Ti and 0.5 μB on Nb)", "energy_meV_per_magnetic_atom": -109}, {"order": "Mn opposed to Ti and Nb (spins opposed in none of the Mn3–Mn3 pairs at 2.41 Å, none of the Mn1–Mn4 pairs at 2.51 Å, none of the Mn2–Mn3 pairs at 2.51 Å and all of the Mn1–Ti2 pairs at 2.89 Å) (1.4 μB on Ti and 1.1 μB on Nb)", "energy_meV_per_magnetic_atom": 0}]}, "structure": {"cell": {"a": 5.003, "c": 7.944}, "sites": [["Ti", "1a", 0, 0, 0], ["Ti", "1a", 0, 0, 0.3595], ["Ti", "1b", "1/3", "2/3", 0.4962], ["Nb", "1b", "1/3", "2/3", 0.8579], ["Mn", "1c", "2/3", "1/3", 0.4291], ["Mn", "1c", "2/3", "1/3", 0.9293], ["Mn", "3d", 0.4948, 0.5052, 0.1796], ["Mn", "3d", 0.8386, 0.1614, 0.6776]], "relaxed_in": "r²SCAN", "starting_structure": "a guess, made by putting other elements into another crystal's structure, and relaxing or resizing it with learned potentials"}, "ground_state": {"method": "r²SCAN", "program": "dft", "energy_above_hull_meV_per_atom": 0}, "notes_on_the_results": {"notes": ["By their coarse meshes of k-points, the list's energies can be several meV off.", "Spins are opposed in 2/3 of the Mn4–Mn4 pairs at 2.42 Å and in 2/3 of the Mn3–Mn3 pairs at 2.42 Å.", "This is the lowest state found from 66 collinear starts. The list's distances and energies, per Mn, are from rougher runs with fewer k-points, on one structure from earlier in the search, far from the final one. With the two compared states relaxed and with the full k-points, this state lies 54 meV per Mn below the state that parallel spins led to. Some spins of a parallel start turned over by themselves, so there is no relaxed parallel state to compare with. The list leaves out further states, from −104 up.", "By our own fit to the orders' energies, the couplings compete. So a non-collinear order, which this search leaves out, may be lower.", "In its magnetic order, a distortion strains the crystal by up to 1.5% and shifts atoms by up to 0.10 Å, which is averaged out in the structure that is given."]}}